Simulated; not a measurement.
{"property": "nucleation of a metal on a surface: a small cluster, flat against heaped", "metal": "Sb", "atoms": 3, "substrate": "bare GaAs(110)", "series": ["Sb clusters on bare GaAs(110), by the number of atoms", "Clusters of 3 atoms on bare GaAs(110), by the metal", "Clusters of 3 Sb atoms, by the substrate"], "slab": "The slab was cut from the bulk crystal, with 5 atomic layers and a bare, relaxed back. The lowest 2 are held. Its cell has 60 atoms.", "method": "Plane-wave PAW DFT, with a dipole correction, a 2×2 k-mesh shifted off Γ and 0.03 eV of Gaussian smearing, from which the energies are extrapolated to none. r²SCAN+rVV10 (cutoff 450 eV) chose the structures. PBEsol (420 eV) and rev-vdW-DF2 (420 eV) relaxed those again wherever they give a value, with no wider search. All are on r²SCAN+rVV10's lattice. In the DFT code each final energy had a search for lower electronic states with collinear spins, which doesn't try every magnetic order. There is no spin–orbit, zero-point or thermal term, and no vibrations were calculated. The free atom is in each method's lowest state, which needn't be the real atom's.", "search": "The learned potentials PET-MAD-S v1.6.0 and PET-OMat-S v1.0.0 (with D3) and a third one relaxed 370 random, grown and altered starts, and any that split or came within 4.3 Å of its periodic image was dropped. r²SCAN+rVV10 at 450 eV on a 1×1 k-mesh shifted off Γ began to relax 16 of their low structures, and went on with 7, of which 3 had the full settings. A potential also chose some of the relaxations' steps, but every structure here ends on DFT's own forces (at most 0.06 eV/Å, or 0.08 in the other relaxed methods).", "definitions": "A cluster is heaped if an atom sits on top of others, or stands over 1.2 Å above one and clearly further from the slab, so an upright one counts. Any other is called flat, and can be tilted, puckered or even three-dimensional. Either may be a saddle. One under which a bond of the slab has parted counts apart, as reacted. Reactions, alloying and defects weren't searched for. But for their difference, the energies are of the lower of flat and heaped, and a positive binding is a gain.", "known_errors": "This method missed our own marks against measurements. In r²SCAN+rVV10, dimers' binding on metals had a median error of 47% (0.09 eV; always guessing the measured median gives 34%), too strong in 6 of 14, with the right sign in 10 of 11 changes over 0.1 eV. Lone atoms' binding, nearly all on metals, had a median error of 26% (0.53 eV; always guessing the measured median gives 15%), too strong in 21 of 26, with the right sign in 48 of 62 changes over 0.1 eV. Whether the flat cluster of six is the lower gave the observed wetting in 50 of 59 pairs, and wrongly said 'wets' in 9 and 'does not wet' in 0, while guessing that metals alone are wetted gets 50. No nitride, silica or passivated face was among these. A search of twice the effort from another seed, on 25 random pairs of this sort, ended over 0.1 eV lower for 8 of 129 structures and as much higher for 1 (by at most 1.2 eV, or 11% of that one's binding against free atoms). It found 6 forms that the first hadn't, and missed 3. With a denser mesh (and a metal one layer thicker) or a wider sheet, the binding per atom of 12 clusters of four against free atoms moved by at most 0.09 eV (2%). Heaped less flat moved by at most 0.11 eV (10% of its mean size), but for one case whose new search missed the lowest heap, by 2.0 eV.", "energies_eV": {"heaped less flat, for the whole cluster (positive if flat is lower)": {"r²SCAN+rVV10": 0.71, "PBEsol": 0.69, "rev-vdW-DF2": 0.62}, "binding per atom, against lone adatoms": {"r²SCAN+rVV10": 0.62, "PBEsol": 0.55, "rev-vdW-DF2": 0.52}, "binding of the last atom, against a lone adatom": {"r²SCAN+rVV10": 1.01, "PBEsol": 0.79, "rev-vdW-DF2": 0.77}, "binding per atom, against free atoms": {"r²SCAN+rVV10": 2.53, "PBEsol": 2.78, "rev-vdW-DF2": 2.62}}, "agreement_on_the_sign": {"heaped less flat, for the whole cluster (positive if flat is lower)": "all 3 methods agree", "binding per atom, against lone adatoms": "all 3 methods agree"}, "structures_in_r²SCAN+rVV10": {"surface_cell_ang": [[11.98, 0.0], [0.0, 11.3]], "flat": {"shape": "planar", "raised_atoms": 0, "distances_between_neighbours_ang": [2.85, 2.86], "each_atom's_nearest_in_the_slab_ang": ["As 2.74, Ga 2.76", "As 2.62", "Ga 2.67"], "heights_over_the_clean_slab's_highest_atom_but_H_ang": [1.52, 2.13, 2.14], "largest_move_of_a_slab_atom_but_H_ang": 0.73, "bader_charge_e": 0.17, "atoms'_Hirshfeld_moments_muB": [0.1, 0.8, 0.0], "moment_of_the_cell_muB": 1.0, "highest_filled_and_lowest_empty_level_on_the_mesh_from_the_vacuum_eV": [-5.25, -4.14], "binding_within_the_cluster_lifted_off_and_frozen_eV": 3.86, "binding_of_that_frozen_cluster_to_the_slab_eV": 3.73, "distance_to_its_periodic_image_ang": 7.6, "atoms_from_its_middle_ang": ["Sb 1.33 -1.67 -0.41", "Sb -0.14 2.16 0.20", "Sb -1.19 -0.50 0.21"], "nearest_slab_atoms_ang": ["As 0.28 1.73 -2.35", "Ga -1.82 0.42 -2.22", "As 0.45 -3.60 -2.13", "Ga 2.25 0.24 -2.19"]}, "heaped": {"shape": "planar", "raised_atoms": 1, "distances_between_neighbours_ang": [2.72, 2.74], "each_atom's_nearest_in_the_slab_ang": ["Ga 2.63", "As 3.96", "As 2.59"], "heights_over_the_clean_slab's_highest_atom_but_H_ang": [2.03, 3.48, 1.82], "largest_move_of_a_slab_atom_but_H_ang": 0.67, "bader_charge_e": 0.07, "atoms'_Hirshfeld_moments_muB": [0.5, -0.3, 0.6], "moment_of_the_cell_muB": 1.0, "highest_filled_and_lowest_empty_level_on_the_mesh_from_the_vacuum_eV": [-5.3, -4.37], "binding_within_the_cluster_lifted_off_and_frozen_eV": 4.02, "binding_of_that_frozen_cluster_to_the_slab_eV": 2.86, "distance_to_its_periodic_image_ang": 7.4, "atoms_from_its_middle_ang": ["Sb 0.98 -2.04 -0.41", "Sb -0.11 -0.01 1.03", "Sb -0.87 2.05 -0.62"], "nearest_slab_atoms_ang": ["As -0.68 0.69 -2.82", "Ga 1.39 -0.69 -2.63"]}}, "lone_adatom": {"binding_against_the_free_atom_eV": {"r²SCAN+rVV10": 1.91, "PBEsol": 2.22, "rev-vdW-DF2": 2.1}, "in_r²SCAN+rVV10": {"each_atom's_nearest_in_the_slab_ang": ["As 2.75, Ga 2.88, Ga 2.88"], "heights_over_the_clean_slab's_highest_atom_but_H_ang": [1.02], "largest_move_of_a_slab_atom_but_H_ang": 0.42, "bader_charge_e": 0.05, "atoms'_Hirshfeld_moments_muB": [0.6], "moment_of_the_cell_muB": 1.0, "highest_filled_and_lowest_empty_level_on_the_mesh_from_the_vacuum_eV": [-5.18, -4.4]}}, "free_atom's_unpaired_electrons": {"r²SCAN+rVV10": 3.0, "PBEsol": 3.0, "rev-vdW-DF2": 3.0, "HSE06+D3(BJ)": 3.0}, "clean_slab_in_r²SCAN+rVV10": {"band_edges_from_the_vacuum_on_a_2x2_mesh_through_Gamma_eV": [-5.17, -4.16]}, "other_runs": "Those of the lone adatom, the clean slab and the other references are in this pair's record of two atoms, and each smaller cluster's in its own.", "run_times": ["relaxations with a learned potential, and not DFT, 4 runs (63 atoms): 1 to 4 s each on one shared H100.", "search for a cluster's structures on the learned potential PET-MAD-S v1.6.0 (63 atoms): 261 s on 8 vCPUs (AMD EPYC).", "search for a cluster's structures on the learned potential PET-OMat-S v1.0.0 (63 atoms): 220 s on 8 vCPUs (AMD EPYC).", "r²SCAN+rVV10 points of a first look at a cluster, in the DFT code, 5 runs (63 atoms): 92 to 169 s each on 8 vCPUs (AMD EPYC, AMD EPYC 9755, Intel Xeon).", "r²SCAN+rVV10 points of a first look at a cluster (first steps chosen on PET-MAD-S v1.6.0, corrected to them), in the DFT code, 6 runs (63 atoms): 141 to 313 s each on 8 vCPUs (AMD EPYC, AMD EPYC 9755, Intel Xeon).", "r²SCAN+rVV10 points of a first look at a cluster (first steps chosen on PET-OMat-S v1.0.0, corrected to them), in the DFT code, 5 runs (63 atoms): 111 to 397 s each on 8 vCPUs (AMD EPYC, Intel Xeon).", "r²SCAN+rVV10 points that relax a cluster (first steps chosen on PET-OMat-S v1.0.0, corrected to them), in the DFT code, 3 runs (63 atoms): 184 to 340 s each on 8 vCPUs (AMD EPYC, Intel Xeon).", "r²SCAN+rVV10 points that relax a cluster (first steps chosen on PET-MAD-S v1.6.0, corrected to them), in the DFT code, 2 runs (63 atoms): 141 to 249 s each on 8 vCPUs (AMD EPYC, Intel Xeon).", "r²SCAN+rVV10 points that relax a cluster, with the search for lower states, in the DFT code, 2 runs (63 atoms): 135 to 285 s each on 16 vCPUs (AMD EPYC).", "r²SCAN+rVV10 points that relax a cluster, with the search for lower states (first steps chosen on PET-MAD-S v1.6.0, corrected to them), in the DFT code (63 atoms): 180 s on 16 vCPUs (AMD EPYC).", "PBEsol points that relax a cluster, with the search for lower states, in the DFT code, 2 runs (63 atoms): 108 to 504 s each on 16 vCPUs (AMD EPYC, Intel Xeon).", "rev-vdW-DF2 points that relax a cluster, with the search for lower states, in the DFT code, 2 runs (63 atoms): 187 to 247 s each on 16 vCPUs (AMD EPYC).", "r²SCAN+rVV10 single points of a cluster lifted off its slab, with the search for lower states, in the DFT code, 2 runs (3 atoms): 63 to 71 s each on 8 vCPUs (AMD EPYC)."]}